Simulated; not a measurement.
{"series": "Adsorption of the compounds MCl4 on hydroxylated monoclinic HfO₂(-111), with 2.3 terminal OH, 2.3 bridging OH and 2.3 H₂O per nm², beyond DFT", "what_changes": "the central atom M", "about": "These values are gathered from the members' own records, and the series may have further members that aren't given here. A pair of members is compared in the methods that have both. The methods disagree on it if two put it in opposite orders, each by more than any stated margin, and it's otherwise too close to tell if one is within that margin. Signs are counted likewise. A percentage is null where the mean size is within the margin. Agreement between methods doesn't show that they're right.", "quantities": [{"quantity": "adsorption energy, in eV", "methods_and_checks": ["Plane-wave PAW DFT, with one adsorbate in a periodic slab's cell. A learned potential proposed the poses, r²SCAN+rVV10 relaxed the best, and the other functionals took its lowest structure, which they relaxed again on metals and left as it was elsewhere, so another form may be lower in them. Each value is for the lowest structure found in which the adsorbate stays whole, counted from the clean slab and the free adsorbate, and is negative for binding. A member that reacted in every start, or in effect in its lowest structure, is missing. Reactions weren't searched for and no barrier was calculated, so a member with no remark on a lower product may be only metastable too. Members can also differ in their cell, as each one's coverage shows, and unlike surfaces in their slab's thickness and in how fully they're ended. The methods beyond DFT are single points on r²SCAN+rVV10's structures. The RPA takes the whole slab and PBEsol's orbitals, and rSE adds renormalised single excitations. A CCSD(T)-corrected value is RPA+rSE's on the slab, or failing that r²SCAN+rVV10's, plus CCSD(T)'s difference from it on a capped cluster."], "members": [{"member": "SiCl4", "note": "0.8 per nm²; Cl bonded to the surface's Hf at 2.62 Å, hydrogen-bonded, with 1 O–H bond of the slab opened; the search also met a lower product of a reaction, at -2.53 eV in r²SCAN+rVV10; in r²SCAN+rVV10 its class is unchecked against measurements; in RPA+rSE its class is unchecked against measurements", "RPA+rSE": -1.37, "RPA": -1.04, "r²SCAN+rVV10": -1.47, "rev-vdW-DF2": -1.04, "RPBE-D3": -0.71, "HSE06-D3": -1.62, "ωB97M-V": -1.6}, {"member": "TiCl4", "note": "0.8 per nm²; Ti bonded to the surface's O at 1.69 Å, hydrogen-bonded, with 1 Ti–Cl bond much stretched, with 1 O–H bond of the slab opened; in r²SCAN+rVV10 its class is unchecked against measurements; its own record has a doubt; in RPA+rSE its class is unchecked against measurements", "RPA+rSE": -1.95, "RPA": -2.02, "r²SCAN+rVV10": -2.27, "rev-vdW-DF2": -1.82, "RPBE-D3": -1.8, "HSE06-D3": -2.61, "ωB97M-V": -2.39}, {"member": "HfCl4", "note": "0.8 per nm²; Hf bonded to the surface's O at 2.11 Å, hydrogen-bonded, with 1 O–H bond of the slab opened; in r²SCAN+rVV10 its class is unchecked against measurements; in RPA+rSE its class is unchecked against measurements", "RPA+rSE": -2.86, "RPA": -2.55, "r²SCAN+rVV10": -2.85, "rev-vdW-DF2": -2.27, "RPBE-D3": -1.99, "HSE06-D3": -3.01, "ωB97M-V": -3.05}], "agreement": {"margin": 0.05, "all methods": {"on_each_member's_sign": {"agree": 3, "disagree": 0}, "on_each_pair's_order": {"agree": 3, "disagree": 0}}, "RPA against RPA+rSE": {"on_each_member's_sign": {"agree": 3, "disagree": 0}, "on_each_pair's_order": {"agree": 3, "disagree": 0}, "mean_difference": 0.19, "mean_absolute_difference_as_percent_of_the_mean_size": 11.5, "mean_absolute_difference_in_changes_between_members_as_percent_of_their_mean_size": 26.8}, "r²SCAN+rVV10 against RPA+rSE": {"on_each_member's_sign": {"agree": 3, "disagree": 0}, "on_each_pair's_order": {"agree": 3, "disagree": 0}, "mean_difference": -0.137, "mean_absolute_difference_as_percent_of_the_mean_size": 7.0, "mean_absolute_difference_in_changes_between_members_as_percent_of_their_mean_size": 22.1}, "rev-vdW-DF2 against RPA+rSE": {"on_each_member's_sign": {"agree": 3, "disagree": 0}, "on_each_pair's_order": {"agree": 3, "disagree": 0}, "mean_difference": 0.35, "mean_absolute_difference_as_percent_of_the_mean_size": 17.0, "mean_absolute_difference_in_changes_between_members_as_percent_of_their_mean_size": 30.9}, "RPBE-D3 against RPA+rSE": {"on_each_member's_sign": {"agree": 3, "disagree": 0}, "on_each_pair's_order": {"agree": 3, "disagree": 0}, "mean_difference": 0.56, "mean_absolute_difference_as_percent_of_the_mean_size": 27.2, "mean_absolute_difference_in_changes_between_members_as_percent_of_their_mean_size": 48.3}, "HSE06-D3 against RPA+rSE": {"on_each_member's_sign": {"agree": 3, "disagree": 0}, "on_each_pair's_order": {"agree": 3, "disagree": 0}, "mean_difference": -0.353, "mean_absolute_difference_as_percent_of_the_mean_size": 17.2, "mean_absolute_difference_in_changes_between_members_as_percent_of_their_mean_size": 34.2}, "ωB97M-V against RPA+rSE": {"on_each_member's_sign": {"agree": 3, "disagree": 0}, "on_each_pair's_order": {"agree": 3, "disagree": 0}, "mean_difference": -0.287, "mean_absolute_difference_as_percent_of_the_mean_size": 13.9, "mean_absolute_difference_in_changes_between_members_as_percent_of_their_mean_size": 16.8}}}]}